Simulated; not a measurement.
{"series": "Ordered monolayers: R = 1H,1H,2H,2H-perfluorohexyl; α-cristobalite SiO₂(101) with 4.9 single silanols per nm²; 2.45 molecules per nm²", "what_changes": "the head", "about": "These values are gathered from the members' own records, and the series may have further members that aren't given here. A pair of members is compared in the methods that have both. The methods disagree on it if two put it in opposite orders, each by more than any stated margin, and it's otherwise too close to tell if one is within that margin. Signs are counted likewise. A percentage is null where the mean size is within the margin. Agreement between methods doesn't show that they're right.", "quantities": [{"quantity": "the energy of the equation, per molecule, in eV", "methods_and_checks": ["Plane-wave PAW DFT in VASP 6.6.1, at 0 K with no vibrations. rev-vdW-DF2 relaxed the structures, and r²SCAN+rVV10, optB88-vdW and BEEF-vdW are single points on those. These calculations missed our marks against measured monolayers, as their changes of work function are off by 69 to 87%, mostly too negative, and their energies are unchecked. A second, harder search of 55 random layers found a packing over 0.1 eV lower for 3 of them, by up to 0.3 eV (16%). It moved their changes of work function, which depend strongly on the packing, by about 0.14 eV (12%) on average, and by up to 1.6 eV."], "members": [{"member": "O–H* + R–Si(OH)₃ → O–Si(OH)₂R* + H₂O", "rev-vdW-DF2": -1.17, "r²SCAN+rVV10": -1.28, "optB88-vdW": -1.51, "BEEF-vdW": -1.09}, {"member": "O–H* + R–SiMe₂(NMe₂) → O–SiMe₂R* + HNMe₂", "rev-vdW-DF2": -1.11, "r²SCAN+rVV10": -1.21, "optB88-vdW": -1.48, "BEEF-vdW": -1.19}], "agreement": {"margin": 0.1, "all methods": {"on_each_member's_sign": {"agree": 2, "disagree": 0}, "on_each_pair's_order": {"agree": 0, "disagree": 0, "too_close_to_tell": 1}}, "r²SCAN+rVV10 against rev-vdW-DF2": {"on_each_member's_sign": {"agree": 2, "disagree": 0}, "on_each_pair's_order": {"agree": 0, "disagree": 0, "too_close_to_tell": 1}, "mean_difference": -0.105, "mean_absolute_difference_as_percent_of_the_mean_size": 9.2, "mean_absolute_difference_in_changes_between_members_as_percent_of_their_mean_size": null}, "optB88-vdW against rev-vdW-DF2": {"on_each_member's_sign": {"agree": 2, "disagree": 0}, "on_each_pair's_order": {"agree": 0, "disagree": 0, "too_close_to_tell": 1}, "mean_difference": -0.355, "mean_absolute_difference_as_percent_of_the_mean_size": 31.1, "mean_absolute_difference_in_changes_between_members_as_percent_of_their_mean_size": null}, "BEEF-vdW against rev-vdW-DF2": {"on_each_member's_sign": {"agree": 2, "disagree": 0}, "on_each_pair's_order": {"agree": 0, "disagree": 0, "too_close_to_tell": 1}, "mean_difference": 0.0, "mean_absolute_difference_as_percent_of_the_mean_size": 7.0, "mean_absolute_difference_in_changes_between_members_as_percent_of_their_mean_size": null}}}, {"quantity": "the change of work function, in eV", "methods_and_checks": ["Plane-wave PAW DFT in VASP 6.6.1, at 0 K with no vibrations. rev-vdW-DF2 relaxed the structures, and r²SCAN+rVV10, optB88-vdW and BEEF-vdW are single points on those. These calculations missed our marks against measured monolayers, as their changes of work function are off by 69 to 87%, mostly too negative, and their energies are unchecked. A second, harder search of 55 random layers found a packing over 0.1 eV lower for 3 of them, by up to 0.3 eV (16%). It moved their changes of work function, which depend strongly on the packing, by about 0.14 eV (12%) on average, and by up to 1.6 eV."], "members": [{"member": "O–H* + R–Si(OH)₃ → O–Si(OH)₂R* + H₂O", "rev-vdW-DF2": 0.72, "r²SCAN+rVV10": 0.74, "optB88-vdW": 0.72, "BEEF-vdW": 0.72}, {"member": "O–H* + R–SiMe₂(NMe₂) → O–SiMe₂R* + HNMe₂", "rev-vdW-DF2": 0.17, "r²SCAN+rVV10": 0.19, "optB88-vdW": 0.17, "BEEF-vdW": 0.18}], "agreement": {"margin": 0.3, "all methods": {"on_each_member's_sign": {"agree": 1, "disagree": 0, "too_close_to_tell": 1}, "on_each_pair's_order": {"agree": 1, "disagree": 0}}, "r²SCAN+rVV10 against rev-vdW-DF2": {"on_each_member's_sign": {"agree": 1, "disagree": 0, "too_close_to_tell": 1}, "on_each_pair's_order": {"agree": 1, "disagree": 0}, "mean_difference": 0.02, "mean_absolute_difference_as_percent_of_the_mean_size": 4.5, "mean_absolute_difference_in_changes_between_members_as_percent_of_their_mean_size": 0.0}, "optB88-vdW against rev-vdW-DF2": {"on_each_member's_sign": {"agree": 1, "disagree": 0, "too_close_to_tell": 1}, "on_each_pair's_order": {"agree": 1, "disagree": 0}, "mean_difference": 0.0, "mean_absolute_difference_as_percent_of_the_mean_size": 0.0, "mean_absolute_difference_in_changes_between_members_as_percent_of_their_mean_size": 0.0}, "BEEF-vdW against rev-vdW-DF2": {"on_each_member's_sign": {"agree": 1, "disagree": 0, "too_close_to_tell": 1}, "on_each_pair's_order": {"agree": 1, "disagree": 0}, "mean_difference": 0.005, "mean_absolute_difference_as_percent_of_the_mean_size": 1.1, "mean_absolute_difference_in_changes_between_members_as_percent_of_their_mean_size": 1.8}}}]}